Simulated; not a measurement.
{"formula": "BaZr4(AsO4)6", "space_group": "R-3", "property": "orbital make-up of the electronic states", "method": {"name": "r²SCAN, with Löwdin's projections of the states", "program": "our DFT code", "known_error": "In our tests on 61 crystals, our DFT code and VASP agreed within 0.05 eV on a centre and 1 point on a share nine times in ten, but another choice of orbitals often changes a share by 10 to 60% of itself, and typically moves a centre by 0.1 eV, or by 0.3 for an early metal's d and 0.7 for a metal's p."}, "notes": ["Our DFT code projects the states on free atoms' orbitals, made orthogonal by Löwdin's method, and our own script averages over energy, so counts and shares are approximate.", "A shell's centre is the mean energy of the middle 80% of its filled states, over all its element's atoms, and its marks are the means around their 10% and 90% points. Its count includes its share of the bonds, so a formally empty shell has one too.", "What a shell has below the lowest energy that is counted, as in the 2s bands of N, O and F, is left out, so its count can be short.", "Energies are from the valence-band top, and states are counted down to −12 eV, or −17 for Ba 5p and As 4s. A shell may have gaps between its marks, so its centre is a mean and needn't be a level. Weight in a distant band can pull a mark far out, and the centre too.", "The shares of the highest filled and the lowest empty state are means over any states that are degenerate with them. Those within 0.3 eV can differ, since a flatter band nearby can outweigh that state.", "The rest of the states lies in shells that aren't named, such as most elements' outer s, or in no orbital, as between the atoms. Most metals' empty p shells aren't projected on, so their neighbours' counts and shares take in part of that weight.", "The empty d shell of Ba is projected on for the shares, and not for the counts.", "The d shell of Ba is wide enough to take in part of the neighbours' states, so its weight in the filled states can be too high.", "These states are calculated without spin–orbit coupling, which would split Ba 5p.", "The remaining notes are on the crystal's structure and ground state.", "The gap in r²SCAN is typically 20 to 30% too narrow, by our tests."], "values": {"filled_shells": {"Ba 5p": {"electrons_per_atom": 5.9, "centre_eV": -10.19, "lower_mark_eV": -10.2, "upper_mark_eV": -9.3}, "Zr 4d": {"electrons_per_atom": 1.7, "centre_eV": -3.05, "lower_mark_eV": -6.4, "upper_mark_eV": -1.1}, "As 4s": {"electrons_per_atom": 0.5, "centre_eV": -7.98, "lower_mark_eV": -8.3, "upper_mark_eV": -7.5}, "As 4p": {"electrons_per_atom": 1.1, "centre_eV": -4.35, "lower_mark_eV": -5.1, "upper_mark_eV": -2.3}, "O 2p": {"electrons_per_atom": 5.0, "centre_eV": -1.92, "lower_mark_eV": -5.3, "upper_mark_eV": -0.3}}, "shares_within_0.3_eV_of_the_valence_band_top_percent": {"O 2p": 98, "the rest": 1}, "shares_within_0.3_eV_of_the_conduction_band_bottom_percent": {"Zr 4d": 60, "O 2p": 13, "As 4s": 13, "As 4p": 3, "Ba 5d": 1, "the rest": 10}, "shares_of_the_highest_filled_state_percent": {"O 2p": 98, "the rest": 1}, "shares_of_the_lowest_empty_state_percent": {"Zr 4d": 59, "As 4s": 15, "O 2p": 13, "As 4p": 3, "the rest": 10}}, "structure": {"cell": {"a": 8.923, "c": 24.765}, "sites": [["Ba", "3a", 0, 0, 0], ["Zr", "6c", 0, 0, 0.1481], ["Zr", "6c", 0, 0, 0.3527], ["As", "18f", 0.0036, 0.2845, 0.7484], ["O", "18f", 0.0151, 0.1854, 0.0906], ["O", "18f", 0.0167, 0.8193, 0.1934], ["O", "18f", 0.0736, 0.2184, 0.3978], ["O", "18f", 0.0856, 0.2192, 0.6984]], "relaxed_in": "r²SCAN", "starting_structure": "a guess, made by putting other elements into another crystal's structure, and relaxing or resizing it with learned potentials"}, "ground_state": {"method": "r²SCAN", "program": "our DFT code", "energy_above_hull_meV_per_atom": 0, "magnetic_order": "none"}, "notes_on_the_results": {"notes": ["The highest energy at which Ba 5p holds most of the states is −10.16 eV, and the next band begins 1.75 eV above that."]}, "run_times": {"this_property": ["Our DFT code, r²SCAN single point with density of states, 2 runs (35 atoms, 4×4×4 k-mesh, 8×8×8 k-mesh for the density of states): 70 to 74 s each on 16 vCPUs (AMD EPYC).", "Of these, the runs added for the analysis of the shells (methods run: r²SCAN) used 19 vCPU-minutes.", "Of these, the runs added for the analysis of the band edges (methods run: r²SCAN) used 20 vCPU-minutes.", "A calculation may also rest on runs that weren't added for it."]}}